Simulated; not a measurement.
{"series": "Ti clusters on bare cubic TaN(100), distorted", "what_changes": "the number of atoms", "about": "These values are gathered from the members' own records, and the series may have further members that aren't given here. A pair of members is compared in the methods that have both. The methods disagree on it if two put it in opposite orders, each by more than any stated margin, and it's otherwise too close to tell if one is within that margin. Signs are counted likewise. A percentage is null where the mean size is within the margin. Agreement between methods doesn't show that they're right.", "quantities": [{"quantity": "binding of the last atom, against a lone adatom, in eV", "methods_and_checks": ["Slab DFT in our DFT code, on the lowest flat and heaped clusters that a search with learned potentials and DFT found. Each semilocal method relaxed those, and any hybrid's or VASP's values are single points. A positive binding is a gain. One that breaks or much stretches a bond of the slab counts as reacted, and is used only where no other was found, or where most clusters react. A cluster is heaped if an atom sits on top of others, or stands over 1.2 Å above one and clearly further from the slab, so an upright one counts. Any other is called flat, and can be tilted, puckered or even three-dimensional. Either may be a saddle. This method missed our own marks against measurements. In r²SCAN+rVV10, dimers' binding on metals had a median error of 47% (0.09 eV; always guessing the measured median gives 34%), too strong in 6 of 14, with the right sign in 10 of 11 changes over 0.1 eV. Lone atoms' binding, nearly all on metals, had a median error of 26% (0.53 eV; always guessing the measured median gives 15%), too strong in 21 of 26, with the right sign in 48 of 62 changes over 0.1 eV. Whether the flat cluster of six is the lower gave the observed wetting in 50 of 59 pairs, and wrongly said 'wets' in 9 and 'does not wet' in 0, while guessing that metals alone are wetted gets 50. No nitride, silica or passivated face was among these. The search can miss a form's lowest cluster, and the slab, its mesh or a sheet's cell can be too small. A search of twice the effort from another seed, on 25 random pairs whose surface mostly stays intact, ended over 0.1 eV lower for 8 of 129 structures and as much higher for 1 (by at most 1.2 eV, or 11% of that one's binding against free atoms). It found 6 forms that the first hadn't, and missed 3. With a denser mesh (and a metal one layer thicker) or a wider sheet, the binding per atom of 12 clusters of four against free atoms moved by at most 0.09 eV (2%). Heaped less flat moved by at most 0.11 eV (10% of its mean size), but for one case whose new search missed the lowest heap, by 2.0 eV."], "members": [{"member": "2 atoms", "note": "In RPBE and r²SCAN+rVV10 its lone adatom is another, from a wider search. Its own record lists doubts.", "PBEsol": 1.25, "r²SCAN+rVV10": 0.87, "RPBE": 0.33}, {"member": "3 atoms", "note": "A reacted structure lies 0.9 eV lower in PBEsol. In RPBE and r²SCAN+rVV10 its lone adatom is another, from a wider search. Its own record lists doubts.", "PBEsol": 1.11, "r²SCAN+rVV10": 0.8, "RPBE": 0.63}, {"member": "4 atoms", "note": "A reacted structure lies 1.5 eV lower in PBEsol. In RPBE and r²SCAN+rVV10 its lone adatom is another, from a wider search. Its own record lists doubts.", "PBEsol": 2.14, "r²SCAN+rVV10": 1.8, "RPBE": 1.6}, {"member": "5 atoms", "note": "A reacted structure lies 1.3 eV lower in PBEsol. In RPBE and r²SCAN+rVV10 its lone adatom is another, from a wider search. Its own record lists doubts.", "PBEsol": 1.04, "r²SCAN+rVV10": 0.98}, {"member": "6 atoms", "note": "A reacted structure lies 1.3 eV lower in PBEsol. In RPBE and r²SCAN+rVV10 its lone adatom is another, from a wider search. Its own record lists doubts.", "PBEsol": 1.81, "r²SCAN+rVV10": 1.77}], "agreement": {"margin": 0.05, "all methods": {"on_each_member's_sign": {"agree": 5, "disagree": 0}, "on_each_pair's_order": {"agree": 6, "disagree": 3, "too_close_to_tell": 1}}, "r²SCAN+rVV10 against PBEsol": {"on_each_member's_sign": {"agree": 5, "disagree": 0}, "on_each_pair's_order": {"agree": 7, "disagree": 2, "too_close_to_tell": 1}, "mean_difference": -0.226, "mean_absolute_difference_as_percent_of_the_mean_size": 15.4, "mean_absolute_difference_in_changes_between_members_as_percent_of_their_mean_size": 33.1}, "RPBE against PBEsol": {"on_each_member's_sign": {"agree": 3, "disagree": 0}, "on_each_pair's_order": {"agree": 2, "disagree": 1}, "mean_difference": -0.647, "mean_absolute_difference_as_percent_of_the_mean_size": 43.1, "mean_absolute_difference_in_changes_between_members_as_percent_of_their_mean_size": 42.7}}}, {"quantity": "energy per atom over the bulk metal, in eV", "methods_and_checks": ["Slab DFT in our DFT code, on the lowest flat and heaped clusters that a search with learned potentials and DFT found. Each semilocal method relaxed those, and any hybrid's or VASP's values are single points. A positive binding is a gain. One that breaks or much stretches a bond of the slab counts as reacted, and is used only where no other was found, or where most clusters react. A cluster is heaped if an atom sits on top of others, or stands over 1.2 Å above one and clearly further from the slab, so an upright one counts. Any other is called flat, and can be tilted, puckered or even three-dimensional. Either may be a saddle. This method missed our own marks against measurements. In r²SCAN+rVV10, dimers' binding on metals had a median error of 47% (0.09 eV; always guessing the measured median gives 34%), too strong in 6 of 14, with the right sign in 10 of 11 changes over 0.1 eV. Lone atoms' binding, nearly all on metals, had a median error of 26% (0.53 eV; always guessing the measured median gives 15%), too strong in 21 of 26, with the right sign in 48 of 62 changes over 0.1 eV. Whether the flat cluster of six is the lower gave the observed wetting in 50 of 59 pairs, and wrongly said 'wets' in 9 and 'does not wet' in 0, while guessing that metals alone are wetted gets 50. No nitride, silica or passivated face was among these. The search can miss a form's lowest cluster, and the slab, its mesh or a sheet's cell can be too small. A search of twice the effort from another seed, on 25 random pairs whose surface mostly stays intact, ended over 0.1 eV lower for 8 of 129 structures and as much higher for 1 (by at most 1.2 eV, or 11% of that one's binding against free atoms). It found 6 forms that the first hadn't, and missed 3. With a denser mesh (and a metal one layer thicker) or a wider sheet, the binding per atom of 12 clusters of four against free atoms moved by at most 0.09 eV (2%). Heaped less flat moved by at most 0.11 eV (10% of its mean size), but for one case whose new search missed the lowest heap, by 2.0 eV."], "members": [{"member": "2 atoms", "note": "In RPBE and r²SCAN+rVV10 its lone adatom is another, from a wider search. Its own record lists doubts.", "PBEsol": 0.93, "r²SCAN+rVV10": 0.88, "RPBE": 1.07}, {"member": "3 atoms", "note": "A reacted structure lies 0.9 eV lower in PBEsol. In RPBE and r²SCAN+rVV10 its lone adatom is another, from a wider search. Its own record lists doubts.", "PBEsol": 0.77, "r²SCAN+rVV10": 0.76, "RPBE": 0.92}, {"member": "4 atoms", "note": "A reacted structure lies 1.5 eV lower in PBEsol. In RPBE and r²SCAN+rVV10 its lone adatom is another, from a wider search. Its own record lists doubts.", "PBEsol": 0.43, "r²SCAN+rVV10": 0.45, "RPBE": 0.6}, {"member": "5 atoms", "note": "A reacted structure lies 1.3 eV lower in PBEsol. In RPBE and r²SCAN+rVV10 its lone adatom is another, from a wider search. Its own record lists doubts.", "PBEsol": 0.45, "r²SCAN+rVV10": 0.43}, {"member": "6 atoms", "note": "A reacted structure lies 1.3 eV lower in PBEsol. In RPBE and r²SCAN+rVV10 its lone adatom is another, from a wider search. Its own record lists doubts.", "PBEsol": 0.33, "r²SCAN+rVV10": 0.28, "RPBE": 0.49}], "agreement": {"margin": 0.04, "all methods": {"on_each_member's_sign": {"agree": 5, "disagree": 0}, "on_each_pair's_order": {"agree": 9, "disagree": 0, "too_close_to_tell": 1}}, "r²SCAN+rVV10 against PBEsol": {"on_each_member's_sign": {"agree": 5, "disagree": 0}, "on_each_pair's_order": {"agree": 9, "disagree": 0, "too_close_to_tell": 1}, "mean_difference": -0.022, "mean_absolute_difference_as_percent_of_the_mean_size": 5.2, "mean_absolute_difference_in_changes_between_members_as_percent_of_their_mean_size": 11.7}, "RPBE against PBEsol": {"on_each_member's_sign": {"agree": 4, "disagree": 0}, "on_each_pair's_order": {"agree": 6, "disagree": 0}, "mean_difference": 0.155, "mean_absolute_difference_as_percent_of_the_mean_size": 25.2, "mean_absolute_difference_in_changes_between_members_as_percent_of_their_mean_size": 4.7}}}, {"quantity": "heaped less flat, for the whole cluster (positive if flat is lower), in eV", "methods_and_checks": ["Slab DFT in our DFT code, on the lowest flat and heaped clusters that a search with learned potentials and DFT found. Each semilocal method relaxed those, and any hybrid's or VASP's values are single points. A positive binding is a gain. One that breaks or much stretches a bond of the slab counts as reacted, and is used only where no other was found, or where most clusters react. A cluster is heaped if an atom sits on top of others, or stands over 1.2 Å above one and clearly further from the slab, so an upright one counts. Any other is called flat, and can be tilted, puckered or even three-dimensional. Either may be a saddle. This method missed our own marks against measurements. In r²SCAN+rVV10, dimers' binding on metals had a median error of 47% (0.09 eV; always guessing the measured median gives 34%), too strong in 6 of 14, with the right sign in 10 of 11 changes over 0.1 eV. Lone atoms' binding, nearly all on metals, had a median error of 26% (0.53 eV; always guessing the measured median gives 15%), too strong in 21 of 26, with the right sign in 48 of 62 changes over 0.1 eV. Whether the flat cluster of six is the lower gave the observed wetting in 50 of 59 pairs, and wrongly said 'wets' in 9 and 'does not wet' in 0, while guessing that metals alone are wetted gets 50. No nitride, silica or passivated face was among these. The search can miss a form's lowest cluster, and the slab, its mesh or a sheet's cell can be too small. A search of twice the effort from another seed, on 25 random pairs whose surface mostly stays intact, ended over 0.1 eV lower for 8 of 129 structures and as much higher for 1 (by at most 1.2 eV, or 11% of that one's binding against free atoms). It found 6 forms that the first hadn't, and missed 3. With a denser mesh (and a metal one layer thicker) or a wider sheet, the binding per atom of 12 clusters of four against free atoms moved by at most 0.09 eV (2%). Heaped less flat moved by at most 0.11 eV (10% of its mean size), but for one case whose new search missed the lowest heap, by 2.0 eV."], "members": [{"member": "4 atoms", "note": "A reacted structure lies 1.5 eV lower in PBEsol. In RPBE and r²SCAN+rVV10 its lone adatom is another, from a wider search. Its own record lists doubts.", "PBEsol": 3.13, "r²SCAN+rVV10": 2.66, "RPBE": 2.37}, {"member": "5 atoms", "note": "A reacted structure lies 1.3 eV lower in PBEsol. In RPBE and r²SCAN+rVV10 its lone adatom is another, from a wider search. Its own record lists doubts.", "PBEsol": 0.31, "r²SCAN+rVV10": 0.5}, {"member": "6 atoms", "note": "A reacted structure lies 1.3 eV lower in PBEsol. In RPBE and r²SCAN+rVV10 its lone adatom is another, from a wider search. Its own record lists doubts.", "PBEsol": 1.08, "r²SCAN+rVV10": 1.33, "RPBE": 0.89}], "agreement": {"margin": 0.05, "all methods": {"on_each_member's_sign": {"agree": 3, "disagree": 0}, "on_each_pair's_order": {"agree": 3, "disagree": 0}}, "r²SCAN+rVV10 against PBEsol": {"on_each_member's_sign": {"agree": 3, "disagree": 0}, "on_each_pair's_order": {"agree": 3, "disagree": 0}, "mean_difference": -0.01, "mean_absolute_difference_as_percent_of_the_mean_size": 20.1, "mean_absolute_difference_in_changes_between_members_as_percent_of_their_mean_size": 25.5}, "RPBE against PBEsol": {"on_each_member's_sign": {"agree": 2, "disagree": 0}, "on_each_pair's_order": {"agree": 1, "disagree": 0}, "mean_difference": -0.475, "mean_absolute_difference_as_percent_of_the_mean_size": 22.6, "mean_absolute_difference_in_changes_between_members_as_percent_of_their_mean_size": 27.8}}}]}